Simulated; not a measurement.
{"formula": "GaCr3Te6", "space_group": "P3m1", "property": "magnetic ground state among collinear orders", "method": {"name": "r²SCAN+rVV10", "program": "dft", "known_error": "On metals of V to Ni other than oxides and halides in our tests, it told rightly whether a magnet has a net moment or is an antiferromagnet in 82 of 96, made strong magnets' net moments 14% too large on average, and gave moments to 13 of 22 that have no magnetic order. Its competing phases and elements may have used any of our builds. Put on one zero, their energies agreed within 0.13 meV per atom in nine of ten, but about one magnetic run in fifty ended in another state."}, "notes": ["The moments are spins alone, and a site's is that within a sphere whose radius is about 0.4 of its atom's shortest bond.", "A label such as Ga1 counts that element's sites, in the structure's order.", "The values with spin–orbit coupling rest on a further run, with no atom moved and the spins started along c. All the others leave it out.", "The polarisation is averaged over about 0.1 eV.", "Moments that are too large can reverse the polarisation's sign, as they do in iron.", "In our tests, without rVV10, r²SCAN made most magnetic metals' net moments too large, a few by over half. A weak moment can be several times too large, and even a large one may not be real."], "caution": "Some of these results are doubtful; see the notes after them.", "values": {"magnetic_order": "ferromagnetic", "kind_of_order_is_decided_in_this_method": false, "net_moment_μB_per_formula_unit": 8.93, "magnetisation_T": 0.38, "site_moments_μB": {"Ga1": 0.03, "Ga2": 0.05, "Ga3": 0.04, "Ga4": 0.03, "Cr1": 3.13, "Cr2": 3.12, "Cr3": 3.25, "Cr4": 3.12, "Cr5": 3.19, "Cr6": 3.15, "Te1": -0.11, "Te2": -0.12, "Te3": -0.08, "Te4": -0.23, "Te5": -0.18, "Te6": -0.13, "Te7": -0.2, "Te8": -0.11, "Te9": -0.21, "Te10": -0.09, "Te11": -0.11, "Te12": -0.12}, "spin_polarisation_at_fermi_level_percent": 73, "with_spin_orbit": {"sizes_of_spin_moments_μB": {"Cr": {"from": 3.13, "to": 3.29}, "Te": {"from": 0.08, "to": 0.2}}, "net_spin_moment_μB_per_formula_unit": 9.08}, "without_it_on_the_same_k_points": {"sizes_of_spin_moments_μB": {"Cr": {"from": 3.12, "to": 3.26}, "Te": {"from": 0.08, "to": 0.23}}, "net_spin_moment_μB_per_formula_unit": 8.96}, "list_of_orders": [{"order": "parallel spins", "energy_meV_per_magnetic_atom": 0}, {"order": "spins opposed in none of the Cr2–Cr4 pairs at 3.75 Å, none of the Cr1–Cr6 pairs at 3.78 Å, none of the Cr3–Cr5 pairs at 4.06 Å, none of the Cr3–Cr6 pairs at 4.09 Å, all of the Cr2–Cr5 pairs at 4.14 Å and none of the Cr1–Cr4 pairs at 4.17 Å", "energy_meV_per_magnetic_atom": 2.2}, {"order": "spins opposed in none of the Cr2–Cr4 pairs at 3.75 Å, none of the Cr1–Cr6 pairs at 3.78 Å, none of the Cr3–Cr5 pairs at 4.06 Å, none of the Cr3–Cr6 pairs at 4.09 Å, all of the Cr2–Cr5 pairs at 4.14 Å and all of the Cr1–Cr4 pairs at 4.17 Å", "energy_meV_per_magnetic_atom": 3.3}, {"order": "spins opposed in all of the Cr2–Cr4 pairs at 3.75 Å, none of the Cr1–Cr6 pairs at 3.78 Å, none of the Cr3–Cr5 pairs at 4.06 Å, none of the Cr3–Cr6 pairs at 4.09 Å, none of the Cr2–Cr5 pairs at 4.14 Å and none of the Cr1–Cr4 pairs at 4.17 Å", "energy_meV_per_magnetic_atom": 12.7}]}, "structure": {"cell": {"a": 8.022, "c": 19.566}, "sites": [["Ga", "1a", 0, 0, 0], ["Ga", "1a", 0, 0, 0.2545], ["Ga", "1b", "1/3", "2/3", 0.3366], ["Ga", "1c", "2/3", "1/3", 0.6732], ["Cr", "1a", 0, 0, 0.6219], ["Cr", "1b", "1/3", "2/3", 0.9508], ["Cr", "1c", "2/3", "1/3", 0.2967], ["Cr", "3d", 0.1753, 0.8247, 0.7952], ["Cr", "3d", 0.5025, 0.4975, 0.1252], ["Cr", "3d", 0.8375, 0.1625, 0.4668], ["Te", "1a", 0, 0, 0.3905], ["Te", "1a", 0, 0, 0.8658], ["Te", "1b", "1/3", "2/3", 0.2003], ["Te", "1b", "1/3", "2/3", 0.7153], ["Te", "1c", "2/3", "1/3", 0.0504], ["Te", "1c", "2/3", "1/3", 0.5373], ["Te", "3d", 0.1593, 0.8407, 0.5437], ["Te", "3d", 0.1805, 0.8195, 0.0444], ["Te", "3d", 0.493, 0.507, 0.8741], ["Te", "3d", 0.5126, 0.4874, 0.3838], ["Te", "3d", 0.8198, 0.1802, 0.2075], ["Te", "3d", 0.847, 0.153, 0.7144]], "relaxed_in": "r²SCAN+rVV10", "starting_structure": "a guess, made by putting other elements into another crystal's structure, and relaxing or resizing it with learned potentials"}, "ground_state": {"method": "r²SCAN+rVV10", "program": "dft", "energy_above_hull_meV_per_atom": 16}, "notes_on_the_results": {"notes": ["By their coarse meshes of k-points, the list's energies can be several meV off.", "The magnetic order is undecided, since the lowest states are too close to rank with confidence. One of them has opposed spins and no net moment, and the values are for another.", "This is the lowest state found from 56 collinear starts. The list's distances and energies, per Cr, are from rougher runs with fewer k-points, on the structure relaxed from parallel spins. With the full k-points, and relaxed only where that promised a gain, the best other state of short period (spins opposed in none of the Cr2–Cr4 pairs at 3.75 Å, none of Cr1–Cr6 at 3.78 Å, none of Cr3–Cr5 at 4.06 Å, none of Cr3–Cr6 at 4.09 Å, all of Cr2–Cr5 at 4.14 Å and all of Cr1–Cr4 at 4.17 Å) lies 4.2 meV per Cr higher. An order that turns over less often, as with two layers up and two down, or unevenly, as with one spin in four, lies closer to parallel spins, at +2.6 meV per Cr with the full k-points, but isn't counted as the best other state. The list leaves out further states, from +9.4 up."]}}